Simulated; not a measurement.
{"formula": "LuGeTe3", "space_group": "P-31m", "property": "orbital make-up of the electronic states", "method": {"name": "r²SCAN+rVV10, with Löwdin's projections of the states", "program": "our DFT code", "known_error": "In our tests on 61 crystals, our DFT code and VASP agreed within 0.05 eV on a centre and 1 point on a share nine times in ten, but another choice of orbitals often changes a share by 10 to 60% of itself, and typically moves a centre by 0.1 eV, or by 0.3 for an early metal's d and 0.7 for a metal's p."}, "notes": ["Our DFT code projects the states on free atoms' orbitals, made orthogonal by Löwdin's method, and our own script averages over energy, so counts and shares are approximate.", "A shell's centre is the mean energy of the middle 80% of its filled states, over all its element's atoms, and its marks are the means around their 10% and 90% points. Its count includes its share of the bonds, so a formally empty shell has one too.", "Energies are from the valence-band top, and states are counted down to −12 eV, or −17 for Lu 5d, Ge 4s, Ge 4p, Te 5s and Te 5p. A shell may have gaps between its marks, so its centre is a mean and needn't be a level. Weight in a distant band can pull a mark far out, and the centre too.", "The shares of the highest filled and the lowest empty state are means over any states that are degenerate with them. Those within 0.3 eV can differ, since a flatter band nearby can outweigh that state.", "The rest of the states lies in shells that aren't named, such as most elements' outer s, or in no orbital, as between the atoms. Most metals' empty p shells aren't projected on, so their neighbours' counts and shares take in part of that weight.", "The d shell of Lu is wide enough to take in part of the neighbours' states, so its weight in the filled states can be too high.", "r²SCAN puts Lu's filled 4f levels too high, so their centre is too shallow.", "These states are calculated without spin–orbit coupling, which would split Lu 4f and Te 5p.", "The remaining notes are on the crystal's structure and ground state.", "Without spin–orbit coupling, a narrow gap in r²SCAN+rVV10 of a compound of Sb, Te, Hg or Tl can be too wide as well as too narrow.", "With spin–orbit coupling a gap in r²SCAN+rVV10 is usually too narrow, so it needn't be nearer the real one than the gap without."], "values": {"filled_shells": {"Lu 5d": {"electrons_per_atom": 1.9, "centre_eV": null, "lower_mark_eV": null, "upper_mark_eV": -0.8}, "Lu 4f": {"electrons_per_atom": 14.0, "centre_eV": -4.86, "lower_mark_eV": -4.9, "upper_mark_eV": -4.8}, "Ge 4s": {"electrons_per_atom": 1.4, "centre_eV": -8.98, "lower_mark_eV": -12.2, "upper_mark_eV": -4.9}, "Ge 4p": {"electrons_per_atom": 2.5, "centre_eV": null, "lower_mark_eV": null, "upper_mark_eV": -1.3}, "Te 5s": {"electrons_per_atom": 1.8, "centre_eV": -10.49, "lower_mark_eV": -11.8, "upper_mark_eV": -6.3}, "Te 5p": {"electrons_per_atom": 4.4, "centre_eV": -1.96, "lower_mark_eV": -4.2, "upper_mark_eV": -0.6}}, "shares_within_0.3_eV_of_the_valence_band_top_percent": {"Te 5p": 88, "Lu 5d": 5, "Ge 4p": 3, "Te 5s": 1, "Ge 4s": 1, "the rest": 2}, "shares_within_0.3_eV_of_the_conduction_band_bottom_percent": {"Lu 5d": 47, "Ge 4p": 19, "Te 5p": 18, "Ge 4s": 10, "Te 5s": 2, "the rest": 3}, "shares_of_the_highest_filled_state_percent": {"Te 5p": 90, "Lu 5d": 4, "Ge 4p": 3, "the rest": 3}, "shares_of_the_lowest_empty_state_percent": {"Lu 5d": 44, "Ge 4p": 23, "Te 5p": 16, "Ge 4s": 11, "Te 5s": 2, "the rest": 3}}, "structure": {"cell": {"a": 7.215, "c": 7.241}, "sites": [["Lu", "2c", "1/3", "2/3", 0], ["Ge", "2e", 0, 0, 0.1657], ["Te", "6k", 0.3442, 0, 0.265]], "relaxed_in": "r²SCAN+rVV10", "starting_structure": "a guess, made by putting other elements into another crystal's structure, and relaxing or resizing it with learned potentials"}, "ground_state": {"method": "r²SCAN+rVV10", "program": "our DFT code", "energy_above_hull_meV_per_atom": 0, "magnetic_order": "none"}, "notes_on_the_results": {"notes": ["Part of Lu 5d lies far down, among the s bands, which pull its lower mark down to −10.3 eV, and can pull its centre too, which comes out at −2.78 eV, so neither is given as a value.", "Part of Ge 4p lies far down, among the s bands, which pull its lower mark down to −10.7 eV, and can pull its centre too, which comes out at −4.29 eV, so neither is given as a value."]}, "run_times": {"this_property": ["Our DFT code, r²SCAN+rVV10 single point with density of states (10 atoms, 100 k-points, 648-point k-mesh for the density of states): 33 s on 16 vCPUs (Intel Xeon)."]}}